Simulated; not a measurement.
{"property": "local vibrational modes of a defect", "host": "bixbyite Y₂O₃", "formula": "Y2O3", "defect": "Si on a site of Y paired with Zr on a site of Y", "symbol": "Si_Y–Zr_Y", "charge": "-1", "space_group_of_the_host": "Ia-3", "series": ["Local modes of Si on a site of Y paired with another defect, in bixbyite Y₂O₃", "Local modes of Si_Y–Zr_Y in bixbyite Y₂O₃, by charge", "Local modes of Si_Y–Zr_Y(-1) across hosts"], "method": "Every value is calculated by DFT, and not measured, in the plane-wave PAW program VASP 6.6.1, and is in the meta-GGA r²SCAN unless it's under another method's name. The cell has 80 sites, on the lattice of r²SCAN in our DFT code, with one mean-value k-point, a cutoff of 500 eV and the PAW files O_GW_new, Si, Y_sv and Zr_sv_GW. Its charge has a uniform background, and its forces no correction for that. Each run began with a rough one in PBEsol, from neutral atoms, whose mismatch in charge can set off a BRMIX warning there. The form and spin that it starts from were the lowest at this charge in HSE06, in a search of many sites, shapes and spins in our DFT code, on an earlier build, in which this charge is stable for some Fermi levels. That leaves out states whose carrier spreads into the host's bands. Such a search misses a lower form in about 4% of cases. r²SCAN relaxed that start, and moved the light atom (Si#1) by ±0.02 Å along three axes. The other force constants began as the perfect supercell's in r²SCAN, with guessed springs for new bonds. Those that a local mode needs were then calculated, by further moves along it, until at least 95% of it lay along calculated moves. That analysis is by our own code. To compare methods, the screened hybrid HSE06 and the GGAs PBEsol and RPBE were each set to relax the defect in that cell, and to move it there along the highest of those modes, up to three (only the highest of a degenerate set), allowing for a small change in their shape. All keep that one lattice. Each method's own would change its values. There is no dispersion term, spin–orbit coupling, temperature or zero-point expansion of the lattice.", "lab_check": "For modes of heavier atoms, r²SCAN passed a check against 45 measured lines in semiconductors, with none in an oxide. It found no mode for one. Its harmonic values of the rest were 2.0% off on average and 9% at worst, and its changes between defects in one host were 8% off, with the right sign in 269 of the 270 that were over 3%. HSE06 was about 2% off, and PBEsol and RPBE 3 to 4% too low. Over both H and heavier atoms, 45 isotope shifts were 4.6% off. Most of the measured lines were read in abstracts, reviews and tables, and no mode in a gap of the host's bands was among them.", "known_error": "In 95 defects in oxides, nitrides and other crystals with wide gaps, a cell of about twice this size changed local modes by 0.5% on average and 2.6% at most, but for one that relaxed otherwise. A 2×2×2 k-mesh changed those of about 120 defects by 0.2% on average and 3% at most. Harder PAW files at 950 eV changed 115 defects' modes by 0.5% on average and 7% at most. Moving every atom changed three defects' by at most 0.2%. A mode near a band's edge can count as local in one cell and not in another, and one can be missed if it's weakly localised, above all in a gap, or if it lies mostly on a displaced neighbour. Under 1,000 cm⁻¹ HSE06's values, which come from its forces, are now and then rough. ", "definitions": "A local mode here lies outside the perfect crystal's phonon bands (over 1% above their top, or in a gap and 2.5% clear of them), and has at least 30% of its kinetic energy on the light atoms and their neighbours. The defect's other atoms may have modes of their own, which are given apart, and only where they were calculated and lie over 2% above the bands. The point group is that of the atoms within about 3 Å of the defect, to 0.05 Å. Modes that it makes degenerate are given as one, at their mean, since the cell's shape and its k-points can split them, and can lower the point group too. Wavenumbers are harmonic unless they're called anharmonic, and are for each element's commonest isotope. Whether a mode shows in infrared absorption or Raman scattering isn't calculated. A light atom's force constants and own wavenumbers are with every other atom held, along its three principal axes, and aren't lines of a spectrum. Its quartiles are those of the wavenumbers among which its kinetic energy along that axis is shared once all atoms move. Inside the host's bands these are rough, since they rest mostly on the perfect crystal's force constants, and are no sharp lines. A small v is a vacancy.", "structure_in_r²SCAN": {"shape": "One Si lies between the sites, with 2 O at 1.71 to 1.72 Å. One Zr lies on a 6-fold site of Y, with 6 O at 1.96 to 2.24 Å. A 6-fold site of Y is empty, 1.11 Å from the Si and 3.55 Å from the Zr. Those two atoms are 4.01 Å apart.", "point_group": "C1", "atoms_Å": {"Si#1": "0.000 0.000 0.000", "O#2": "0.733 0.356 -1.498", "O#3": "0.655 -1.476 0.603", "O#4": "-2.134 1.018 1.839", "Zr#5": "-3.252 -0.534 2.285"}, "largest_force_left_eV/Å": 0.006}, "electrons_in_r²SCAN": {"net_spin_μB": 1, "moments_in_the_atoms'_spheres_μB": {"Si#1": 0.22}, "least_gap_within_one_spin_at_the_k_point_eV": 1.67, "energies_of_other_net_spins_above_it_unrelaxed_eV": {"3 μB": 3.34}}, "top_of_the_host's_phonon_bands_in_r²SCAN": "619 cm⁻¹, from the force constants of a perfect cell of 160 sites. Those lack the long-range field of the longest longitudinal optical waves, which may lie higher, or in a gap. Without that field a gap among the optical bands can also close, and a mode in it then isn't listed.", "local_modes": [{"r²SCAN_wavenumber_cm⁻¹": 754, "degeneracy": 1, "lies": "22% above the host's phonon bands", "motion": "It mainly stretches O#2–Si#1.", "shares_of_its_kinetic_energy": {"O#2": 0.63, "Si#1": 0.28}, "moves_for_a_longest_of_1": {"Si#1": "-0.18 -0.11 0.45", "O#2": "0.44 0.08 -0.90", "O#3": "0.00 0.05 -0.06", "O#4": "-0.08 -0.07 0.02"}, "changes_of_bonds_with_those_moves": {"Si#1–O#2": 1.49, "Si#1–O#3": -0.25}, "direction_of_Si#1's_move": "25° from a ⟨100⟩ direction", "isotopes_in_r²SCAN": [{"change": "³⁰Si in place of ²⁸Si at Si#1", "wavenumber_cm⁻¹": 748, "shift_cm⁻¹": -6.8}, {"change": "¹⁸O in place of ¹⁶O at O#2", "wavenumber_cm⁻¹": 729, "shift_cm⁻¹": -25.7}], "by_method_cm⁻¹": {"r²SCAN": 754, "HSE06": 763, "PBEsol": 714, "RPBE": 728}, "methods'_range_as_%_of_their_mean": 6.7}, {"r²SCAN_wavenumber_cm⁻¹": 707, "degeneracy": 1, "lies": "14% above the host's phonon bands", "motion": "It mainly stretches O#3–Si#1.", "shares_of_its_kinetic_energy": {"O#3": 0.53, "Si#1": 0.22, "O#4": 0.07, "O#2": 0.02}, "moves_for_a_longest_of_1": {"Si#1": "-0.21 0.43 -0.07", "O#2": "0.11 -0.04 -0.16", "O#3": "0.37 -0.90 0.22", "O#4": "0.24 0.28 -0.01"}, "changes_of_bonds_with_those_moves": {"Si#1–O#2": 0.12, "Si#1–O#3": 1.47}, "direction_of_Si#1's_move": "21° from a ⟨110⟩ direction", "isotopes_in_r²SCAN": [{"change": "³⁰Si in place of ²⁸Si at Si#1", "wavenumber_cm⁻¹": 702, "shift_cm⁻¹": -5.3}, {"change": "¹⁸O in place of ¹⁶O at O#3", "wavenumber_cm⁻¹": 685, "shift_cm⁻¹": -22.8}], "by_method_cm⁻¹": {"r²SCAN": 707, "HSE06": 712, "PBEsol": 671, "RPBE": 680}, "methods'_range_as_%_of_their_mean": 5.9}], "modes_above_the_bands_on_the_defect's_other_atoms": [{"r²SCAN_wavenumber_cm⁻¹": 727, "atom_with_the_largest_share": "O (60%), 3.0 Å from the nearest light atom, with Zr at 1.96 Å, Y at 2.19 Å, Y at 2.32 Å and O at 2.70 Å"}], "light_atoms_in_r²SCAN": [{"atom": "Si#1", "neighbours_Å": {"O#2": 1.705, "O#3": 1.724}, "angle_between_them_°": 109, "principal_axes": [{"axis": "-0.18 -0.51 0.84", "force_constant_eV/Å²": 24.6, "own_wavenumber_cm⁻¹": 489, "quartiles_cm⁻¹": [250, 300, 730]}, {"axis": "-0.61 0.73 0.32", "force_constant_eV/Å²": 17.9, "own_wavenumber_cm⁻¹": 417, "quartiles_cm⁻¹": [230, 270, 430]}, {"axis": "0.78 0.45 0.44", "force_constant_eV/Å²": 4.72, "own_wavenumber_cm⁻¹": 214, "quartiles_cm⁻¹": [200, 220, 220]}]}], "bonds_by_method_Å": {"mean from Si#1 to O#2 and O#3": {"r²SCAN": 1.715, "HSE06": 1.712, "PBEsol": 1.733, "RPBE": 1.732}}, "host_crystal": {"primitive_cell_Å": ["5.3045 5.3045 5.3045", "5.3045 -5.3045 -5.3045", "-5.3045 5.3045 -5.3045"], "supercell_matrices": {"80 sites": [[1, 0, 1], [0, 1, 1], [-1, -1, 0]]}}, "run_times": ["r²SCAN relaxation, force constants and local modes, in VASP, in the small cell (80 atoms): 5,684 s on 16 vCPUs (Intel Xeon).", "HSE06 relaxation and displacements, in VASP, in the small cell (80 atoms): 7,872 s on 32 vCPUs (Intel Xeon).", "PBEsol relaxation and displacements, in VASP, in the small cell (80 atoms): 1,106 s on 16 vCPUs (AMD EPYC).", "RPBE relaxation and displacements, in VASP, in the small cell (80 atoms): 1,142 s on 16 vCPUs (Intel Xeon).", "r²SCAN single point at another spin, in VASP, in the small cell (80 atoms): 192 s on 16 vCPUs (AMD EPYC)."]}